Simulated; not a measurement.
{"subject": "Segregation of Ge to the (11-24)[1-100] symmetric tilt boundary of Ru (hcp)", "series": ["Guests at the (11-24)[1-100] symmetric tilt boundary of Ru (hcp), in which the guest changes", "Ge at the grain boundaries of Ru (hcp), in which the boundary changes", "Ge at the (11-24)[1-100] symmetric tilt boundary of hcp metals, in which the host changes"], "method": "Plane-wave PAW r²SCAN, at a cutoff of 450 eV, with no spin–orbit coupling, zero-point energy or entropy. The periodic cell has 120 sites and one guest for every 0.65 nm² of the boundary, 8.3 Å from its images. Its size is fixed, and its second boundary, whose atoms are held, is 12.9 Å away. The learned potential PET-MAD proposed forms at the boundary from 20 starts. r²SCAN relaxed 6 of those forms, mostly the likeliest to be lowest. The perfect crystal, in a cell of 96 sites, was searched likewise. The starts had the guest both on sites and in holes, and an atom that it replaces goes to the perfect crystal. A guest beside a vacancy wasn't tried, and a large one may lie lower there. Relaxations ran to 0.015 eV/Å, looser than the program's default, on 6 k-points with a Gaussian smearing of 0.25 eV. Each energy is a single point on 34 k-points, at a smearing of 0.15 eV, with a search for lower electronic states, extrapolated to no smearing. In those the program solves a few k-points and interpolates to the rest, which isn't its default, and the search's trials take a coarser mesh. The other cells' meshes are about as dense. The other methods are such single points on r²SCAN's lowest structures, scaled to their own volume of Ru: PBEsol (360 eV, lengths × 0.9954) and RPBE (360 eV, lengths × 1.0116). Neighbours are an element's atoms up to 1.25 times as far as its nearest. A segregation energy is a form's energy less that of the guest's lowest form in the perfect crystal, so a negative one means that the boundary binds it. Whether the guest would dissolve or precipitate isn't tested.", "known_errors": "In our tests on 14 cases in metals, twice the area moved the lowest segregation energy by 0.04 eV on average (6% of the mean size, and at most 0.20 eV), and the change in the work of separation by 0.05 eV on average (5% of the mean size, and at most 0.39 eV). Harder searches on other potentials found a form over 0.05 eV lower, in the bulk or at the boundary, in none of 40 random cases, and on the faces in 1 of 40.", "lab_check": "This sort missed its lab check, of segregation energies in metals. Differences between guests' enthalpies in one metal were off by 0.43 eV, or 139% of their measured size. The median of three of our higher-energy boundaries stood for a polycrystal. Ours is the lowest site's energy at 0 K, while a measurement is made hot, and averages over many sites.", "clean_boundary": {"method": "r²SCAN", "crystal": "hcp", "disorientation_deg": 76.47, "energy_J_m2": 1.985, "excess_volume_A": 0.33, "work_of_separation_J_m2": 5.03, "roomiest_hole_radius_A": 2.19, "roomiest_hole_radius_in_the_bulk_A": 1.89, "repeat_in_coincidence_cells": 1, "found_by": "A search of 1,062 trials on interatomic potentials, ranked by the learned PET-MAD, varied the grains' slide, the boundary's number of atoms and its repeat, at the crystal's composition. r²SCAN relaxed the lowest candidates, and this is the lowest of those that ended soundly, or the simplest that ties with it."}, "in_the_perfect_crystal": [{"form": "in place of Ru", "r²SCAN": {"site_without_the_guest": {"neighbours": "12 Ru at a mean 2.67 Å", "Voronoi_volume_A3": 13.5}, "guest_to_neighbours_A": {"Ru": [2.66, 2.66, 2.66, 2.66, 2.66, 2.66, 2.73, 2.73, 2.73, 2.73, 2.73, 2.73]}, "guest_Voronoi_volume_A3": 13.9, "largest_move_of_the_host_A": 0.03, "guest_Bader_charge_e": 0.19}}], "at_the_boundary": [{"form": "in place of Ru, 1.2 Å from the plane", "such_places_per_nm2": 12.4, "r²SCAN": {"site_without_the_guest": {"neighbours": "10 Ru at a mean 2.63 Å", "Voronoi_volume_A3": 14.0}, "guest_to_neighbours_A": {"Ru": [2.36, 2.49, 2.55, 2.57, 2.65, 2.66, 2.68, 2.76, 2.85, 2.85]}, "guest_Voronoi_volume_A3": 14.2, "largest_move_of_the_host_A": 0.08, "guest_Bader_charge_e": 0.2, "segregation_energy_eV": -1.04}}, {"form": "in place of Ru, on the plane (the roomiest site)", "such_places_per_nm2": 6.2, "r²SCAN": {"site_without_the_guest": {"neighbours": "12 Ru at a mean 2.77 Å", "Voronoi_volume_A3": 15.5}, "guest_to_neighbours_A": {"Ru": [2.7, 2.7, 2.75, 2.75, 2.76, 2.76, 2.82, 2.82, 2.85, 2.86, 2.87, 2.87]}, "guest_Voronoi_volume_A3": 15.8, "largest_move_of_the_host_A": 0.05, "guest_Bader_charge_e": 0.09, "segregation_energy_eV": -0.52}}, {"form": "interstitial, on the plane", "such_places_per_nm2": 6.2, "r²SCAN": {"nearest_site_of_the_clean_cell_A": 2.05, "guest_to_neighbours_A": {"Ru": [2.31, 2.31, 2.45, 2.45, 2.48, 2.48, 2.51, 2.62, 2.73]}, "guest_Voronoi_volume_A3": 11.9, "largest_move_of_the_host_A": 0.28, "guest_Bader_charge_e": 0.26, "segregation_energy_eV": -0.45}}, {"form": "in place of Ru, 1.8 Å from the plane", "such_places_per_nm2": 12.4, "r²SCAN": {"site_without_the_guest": {"neighbours": "11 Ru at a mean 2.68 Å", "Voronoi_volume_A3": 14.6}, "guest_to_neighbours_A": {"Ru": [2.58, 2.65, 2.67, 2.68, 2.7, 2.71, 2.72, 2.77, 2.79, 2.8, 2.81]}, "guest_Voronoi_volume_A3": 15.1, "largest_move_of_the_host_A": 0.06, "guest_Bader_charge_e": 0.18, "segregation_energy_eV": -0.26}}, {"form": "in place of Ru, 3.6 Å from the plane (the tightest site)", "such_places_per_nm2": 12.4, "r²SCAN": {"site_without_the_guest": {"neighbours": "12 Ru at a mean 2.67 Å", "Voronoi_volume_A3": 13.4}, "guest_to_neighbours_A": {"Ru": [2.55, 2.56, 2.59, 2.64, 2.64, 2.68, 2.71, 2.74, 2.75, 2.76, 2.85, 2.86]}, "guest_Voronoi_volume_A3": 13.7, "largest_move_of_the_host_A": 0.07, "guest_Bader_charge_e": 0.21, "segregation_energy_eV": -0.17}}, {"form": "in place of Ru, 2.6 Å from the plane", "such_places_per_nm2": 12.4, "r²SCAN": {"site_without_the_guest": {"neighbours": "12 Ru at a mean 2.68 Å", "Voronoi_volume_A3": 13.6}, "guest_to_neighbours_A": {"Ru": [2.53, 2.55, 2.64, 2.65, 2.66, 2.67, 2.68, 2.72, 2.73, 2.81, 2.82, 2.89]}, "guest_Voronoi_volume_A3": 13.8, "largest_move_of_the_host_A": 0.11, "guest_Bader_charge_e": 0.2, "segregation_energy_eV": 0.03}}], "lowest_form": {"segregation_energy_eV": {"r²SCAN": -1.04, "PBEsol": -1.08, "RPBE": -0.98}, "agreement": "The methods agree on the sign. In r²SCAN, PBEsol and RPBE the boundary binds the guest. They span 0.10 eV, or 9% of the largest."}, "cohesion": {"method": "The cell is parted at the weakest cut that was found for the clean boundary (others may be as weak) by 13 Å of vacuum, with a dipole correction, and relaxed. The change in the work of separation is the guest's energy on the faces less that in its lowest form at the boundary (Rice and Wang's measure), so a positive one strengthens it and a negative one embrittles it. This is ideal brittle parting, with no plasticity, and it matters only as far as the guest gathers there. r²SCAN relaxed 2 of the potential's forms on the faces. Some places that would also draw an added Ru atom out of the perfect crystal aren't counted for an added guest.", "lab_check": "This sort passed its lab check, of the sign of a guest's effect on cohesion in metals. Most of those measurements are loose, and the size of the change is unchecked.", "doubts": ["Some of these results are doubtful; see the notes after them."], "with_the_guest_in_its_lowest_form_on_or_just_under_either_face": {"form": "0.8 Å beyond the outermost plane of a face, with one Ru site left empty on the other face", "r²SCAN": {"site_without_the_guest": {"neighbours": "6 Ru at a mean 2.61 Å"}, "guest_to_neighbours_A": {"Ru": [2.57, 2.57, 2.58, 2.59, 2.67, 2.73]}, "largest_move_of_the_host_A": 0.1, "guest_Bader_charge_e": -0.01, "change_in_work_function_eV": 0.21, "segregation_energy_eV": -2.61}, "change_in_work_of_separation_eV_per_guest": {"r²SCAN": -1.57, "PBEsol": -1.68, "RPBE": -1.57}, "at_this_coverage": {"r²SCAN": {"J_m2": -0.39, "percent_of_the_clean_work": -7.8}}, "agreement": "The methods agree on the sign. In r²SCAN, PBEsol and RPBE it lowers the work of separation of the boundary. They span 0.11 eV, or 7% of the largest."}, "with_the_guest_left_where_that_cut_finds_it": "the same form", "notes_on_the_results": {"doubts": ["In r²SCAN, on the faces, the cell without the guest is magnetic, which may be an artefact."]}}, "structure": {"about": "The lowest form at the boundary, relaxed in r²SCAN, in Å, from the guest outwards. The boundary is normal to z.", "cell": [[4.684, -6.886, 0.0], [4.684, 6.886, 0.0], [0.0, 0.0, 25.767]], "atoms": "Ge 0.00 0.00 0.00; Ru 0.03 -0.02 2.36; Ru -0.79 0.28 -2.34; Ru 1.62 1.34 -1.44; Ru 0.01 -2.14 -1.42; Ru -0.79 2.46 -0.60; Ru -2.37 -1.05 -0.58; Ru 2.40 -1.04 -0.57; Ru -2.27 0.98 1.22; Ru 2.35 1.00 1.26; Ru -0.76 -2.44 1.26; Ru 1.59 -0.80 -3.11; Ru -3.06 1.32 -1.40; Ru 1.56 3.43 0.05; Ru 1.59 -3.45 0.06; Ru -2.30 -1.03 2.99; Ru -0.76 2.41 3.00; Ru 2.40 -1.04 2.99; Ru 0.03 2.63 -3.12; Ru 1.62 1.29 3.84; Ru -0.01 -2.13 3.84; Ru -0.75 -1.86 -3.97; Ru 1.59 3.42 2.38; Ru -3.10 -0.81 -3.11; Ru 1.58 -3.46 2.38; Ru 3.89 0.27 -2.34; Ru -2.28 -3.17 -2.33; Ru -0.79 -4.45 -0.55; Ru 2.40 -3.17 -2.34; Ru -0.75 4.43 1.22; Ru -0.78 0.25 4.76; Ru 0.03 0.52 -4.81; Ru -2.33 1.58 -3.98; Ru 2.36 1.58 -3.99; Ru 0.00 4.80 -1.39; Ru -3.06 1.31 3.84; Ru -4.65 -0.01 2.38; Ru 0.03 -4.24 -3.10; Ru -0.77 -4.48 2.98; Ru 1.60 -0.82 5.55; Ru 1.58 -2.93 -4.79; Ru 0.00 4.75 3.83; Ru -2.31 -0.53 -5.66; Ru 0.03 2.63 5.55; Ru 2.37 -0.53 -5.66; Ru 3.90 0.25 4.78; Ru -2.28 -3.20 4.78; Ru 2.41 -3.19 4.77; Ru -0.76 2.91 -5.66; Ru -3.09 -0.82 5.55; Ru 1.59 3.96 -4.79; Ru -0.75 5.03 -3.97; Ru 0.02 -1.61 -6.48; Ru -0.74 -1.87 6.40; Ru 0.02 -6.86 0.06; Ru 1.59 1.83 -6.47; Ru -0.76 -3.98 -5.66; Ru -2.32 1.56 6.39; Ru 0.03 -4.26 5.55; Ru 2.36 1.57 6.40; Ru 0.03 0.50 7.22; Ru -3.09 1.84 -6.48; Ru -0.75 0.78 -7.33; Ru 1.59 -2.94 7.23; Ru 0.03 -6.37 -4.80; Ru -2.32 -2.66 -7.33; Ru 2.37 -2.66 -7.33; Ru -0.74 5.01 6.40; Ru 1.55 -0.29 -8.11; Ru 0.02 5.27 -6.47; Ru 3.93 0.78 -7.33; Ru 1.59 3.94 7.22; Ru -2.31 -0.55 8.09; Ru 2.38 -0.55 8.09; Ru -0.76 2.90 8.09; Ru -3.13 -0.29 -8.11; Ru 0.07 3.16 -8.11; Ru 0.06 -3.73 -8.11; Ru -0.75 -3.99 8.09; Ru 0.02 -1.62 8.91; Ru -0.72 -1.35 -9.05; Ru 1.60 1.82 8.91; Ru 2.34 2.10 -9.05; Ru -2.34 2.10 -9.05; Ru -3.08 1.82 8.91; Ru 0.03 -6.39 7.23; Ru -0.75 0.77 9.76; Ru 0.05 0.99 -9.89; Ru 1.57 -2.46 -9.89; Ru 0.02 5.27 8.91; Ru -2.31 -2.67 9.76; Ru 2.37 -2.67 9.76; Ru 3.93 0.77 9.76; Ru -0.72 5.54 -9.05; Ru 1.55 -0.30 10.54; Ru -2.31 -0.03 -10.51; Ru 2.37 -0.03 -10.51; Ru 1.57 4.43 -9.89; Ru -3.13 -0.29 10.54; Ru 0.07 3.15 10.54; Ru -0.75 3.41 -10.51; Ru -0.75 -3.47 -10.51; Ru 0.07 -3.74 10.54; Ru 0.05 -5.90 -9.89; Ru -0.72 -1.35 11.48; Ru 0.03 -1.02 -11.67; Ru 2.34 2.09 11.48; Ru -2.34 2.09 11.48; Ru 1.58 2.42 -11.67; Ru 0.05 0.99 12.32; Ru 1.58 -4.47 -11.67; Ru 1.57 -2.46 12.32; Ru -0.72 5.54 11.48; Ru -2.31 -0.03 -12.83; Ru 2.37 -0.03 -12.83; Ru 0.04 5.86 -11.67; Ru 1.57 4.43 12.32; Ru -0.75 3.41 -12.83; Ru -0.75 -3.47 -12.83; Ru 0.05 -5.90 12.32"}, "run_times": ["relaxations with the learned potential PET-MAD, which propose the guest's sites, 3 runs (96 to 120 atoms): 91 to 198 s each on 16 vCPUs (AMD EPYC).", "r²SCAN relaxation, 11 runs (96 to 121 atoms): 79 to 529 s each on 8 vCPUs (AMD EPYC, AMD EPYC 9755, Intel Xeon).", "r²SCAN single point, with a search for lower electronic states, in the DFT code, 2 runs (96 atoms): 659 to 893 s each on 8 vCPUs (AMD EPYC).", "PBEsol stresses of the perfect crystal, for its lattice, in the DFT code (2 atoms): 13 s on 16 vCPUs (AMD EPYC).", "PBEsol single point, with a search for lower electronic states, in the DFT code, 2 runs (96 atoms): 295 to 774 s each on 8 vCPUs (AMD EPYC, Intel Xeon).", "RPBE stresses of the perfect crystal, for its lattice, in the DFT code (2 atoms): 13 s on 16 vCPUs (AMD EPYC).", "RPBE single point, with a search for lower electronic states, in the DFT code, 2 runs (96 atoms): 255 to 1,174 s each on 8 vCPUs (AMD EPYC, Intel Xeon).", "r²SCAN single point, with a search for lower electronic states, in the DFT code, 2 runs (120 atoms): 40 to 103 s each on one H200.", "r²SCAN single point, with a search for lower electronic states, in the DFT code, 8 runs (120 to 121 atoms): 38 to 139 s each on one H100.", "PBEsol single point, with a search for lower electronic states, in the DFT code, 2 runs (120 atoms): 24 to 33 s each on one H100.", "PBEsol single point, with a search for lower electronic states, in the DFT code (120 atoms): 270 s on 16 vCPUs (AMD EPYC).", "RPBE single point, with a search for lower electronic states, in the DFT code, 2 runs (120 atoms): 29 to 38 s each on one H100.", "RPBE single point, with a search for lower electronic states, in the DFT code (120 atoms): 363 s on 16 vCPUs (AMD EPYC).", "r²SCAN relaxation (120 atoms): 705 s on 16 vCPUs (AMD EPYC).", "r²SCAN relaxation, 4 runs (120 atoms): 26 to 85 s each on one H100.", "PBEsol single point, with a search for lower electronic states, in the DFT code (120 atoms): 29 s on one H200.", "RPBE single point, with a search for lower electronic states, in the DFT code (120 atoms): 47 s on one H200."]}